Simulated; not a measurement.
{"title": "A molecule breaks one of a surface atom's bonds (the etchant: HCl; the proton's relay: none; the surface: β-Si₃N₄(0001) with 6.0 NH₂ and 6.0 NH per nm²; the site: 1; the bond: to *NH (a back bond); the atom's end groups: (NH₂); the atom's bonds to the solid: 3)", "sort": "a molecule breaks one of a surface atom's bonds", "series": [{"series": "A molecule breaks one of a surface atom's bonds (the proton's relay: none; the surface: β-Si₃N₄(0001) with 6.0 NH₂ and 6.0 NH per nm²; the site: 1; the bond: to *NH (a back bond); the atom's end groups: (NH₂); the atom's bonds to the solid: 3)", "what_changes": "the etchant", "here": "HCl"}, {"series": "A molecule breaks one of a surface atom's bonds (the etchant: HCl; the proton's relay: none; the surface: β-Si₃N₄(0001) with 6.0 NH₂ and 6.0 NH per nm²; the site: 1; the atom's end groups: (NH₂); the atom's bonds to the solid: 3; the kind of bond: one to the solid)", "what_changes": "the bond", "here": "to *NH (a back bond)"}, {"series": "A molecule breaks one of a surface atom's bonds (the etchant: HCl; the proton's relay: none; the surface: β-Si₃N₄(0001) with 6.0 NH₂ and 6.0 NH per nm²; the site: 1; the bond: to *NH (a back bond); the atom's bonds to the solid: 3)", "what_changes": "the atom's end groups", "here": "(NH₂)"}, {"series": "A molecule breaks one of a surface atom's bonds (the etchant: HCl; the proton's relay: none; the atom's end groups: (NH₂); the atom's bonds to the solid: 3; the kind of bond: one to the solid)", "what_changes": "the surface and its site, and where an atom has unlike bonds the one that breaks", "here": "β-Si₃N₄(0001) with 6.0 NH₂ and 6.0 NH per nm²; site 1; (*N)₂(*NH)Si(NH₂); bond to *NH (a back bond)"}], "method": "The structures were to be converged with r²SCAN+rVV10 on a slab, in the DFT code, after any search for them with a learned potential.", "no_result": "The search with the potential found no path. Nor did the potential find a product that holds together.", "run_times": ["search for the lowest product with the learned potential PET-MAD and D3(BJ), 2 runs (161 atoms): 430 to 633 s each on 16 vCPUs (AMD EPYC).", "search for the step's paths with the learned potential PET-MAD and D3(BJ) (161 atoms): 10,937 s on 16 vCPUs (AMD EPYC).", "starts for a second search with the learned potential PET-MAD and D3(BJ) (161 atoms): 469 s on 8 vCPUs (AMD EPYC).", "searches for saddles and their ends with a learned potential, and not DFT (161 atoms): 51 s on one shared H100.", "r²SCAN+rVV10 relaxation, with the learned potential PET-MAD choosing the steps (159 atoms): 56 s on 16 vCPUs (AMD EPYC).", "r²SCAN+rVV10 single point, with a search for lower electronic states (159 atoms): 77 s on 16 vCPUs (AMD EPYC).", "r²SCAN+rVV10 relaxation of a molecule in the DFT code, with the learned potential PET-MAD choosing the steps (2 atoms): 11 s on 8 vCPUs (AMD EPYC).", "r²SCAN+rVV10 single point of a molecule in the DFT code, with a search for lower electronic states (2 atoms): 14 s on 8 vCPUs (AMD EPYC)."]}